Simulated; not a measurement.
{"formula": "La2Al2GeS8", "space_group": "Cmc2_1", "property": "dielectric response", "method": {"name": "r²SCAN perturbation theory, at 0 K", "program": "dft", "known_error": "In our tests against measurements, in r²SCAN, electronic permittivities of main-group and closed-shell compounds were typically 4% too high (65 crystals), and static ones under 20 were 4% off (85, mostly measured at room temperature)."}, "notes": ["The indices and the reflectance, at normal incidence, hold well below the gap and above the vibrations, and the polarisability is by Clausius and Mossotti's relation. A single permittivity is a mean over directions, and the single index and the reflectance follow from the mean electronic permittivity. The principal indices are listed lowest first, and the birefringence is their spread.", "Tensors have x along a and y in the plane of a and b, and a Born tensor is that of the atom at its site's listed position, with a row for each direction of the field. An element's sites are numbered in the structure's order.", "The listed frequencies are harmonic, at Γ and transverse, with each degenerate set given once. Stability away from Γ wasn't calculated.", "The static permittivity is for a cell that keeps its shape, so it leaves out any part from a piezoelectric strain.", "The remaining notes are on the crystal's structure and ground state.", "The gap in r²SCAN is typically 20 to 30% too narrow, by our tests."], "caution": "Some of these results are doubtful; see the notes after them.", "structure": {"cell": {"a": 17.71, "b": 5.822, "c": 11.518}, "sites": [["La", "8b", 0.1381, 0.0388, 0], ["Al", "8b", 0.1937, 0.4937, 0.2923], ["Ge", "4a", 0, 0.4215, 0.726], ["S", "4a", 0, 0.2035, 0.5706], ["S", "4a", 0, 0.2334, 0.8921], ["S", "8b", 0.0919, 0.3101, 0.2235], ["S", "8b", 0.1902, 0.1327, 0.7423], ["S", "8b", 0.1916, 0.4642, 0.4835]], "relaxed_in": "r²SCAN", "starting_structure": "a guess, made by putting other elements into another crystal's structure, and relaxing or resizing it with learned potentials"}, "values": {"static_permittivity": 13.7, "electronic_permittivity": 5.93, "ionic_permittivity": 7.81, "refractive_index": 2.44, "principal_refractive_indices": [2.393, 2.447, 2.467], "birefringence": 0.073, "reflectance_below_the_gap": 0.175, "electronic_polarisability_Å3_per_formula_unit": 44.1, "static_permittivity_tensor": [[12.2, 0, 0], [0, 15.7, 0], [0, 0, 13.4]], "electronic_permittivity_tensor": [[5.99, 0, 0], [0, 6.08, 0], [0, 0, 5.73]], "born_charges_e": [{"site": "La", "mean": 4.29, "tensor": [[4.48, 0.04, -0.16], [-0.07, 4.34, 0.32], [-0.3, -0.42, 4.05]]}, {"site": "Al", "mean": 2.54, "tensor": [[2.73, 0.18, 0.23], [-0.22, 2.44, -0.35], [0.14, -0.02, 2.46]]}, {"site": "Ge", "mean": 3.25, "tensor": [[2.99, 0, 0], [0, 3.25, 0.15], [0, 0.03, 3.5]]}, {"site": "S1", "mean": -2.21, "tensor": [[-2.53, 0, 0], [0, -1.98, -0.9], [0, -1.12, -2.12]]}, {"site": "S2", "mean": -2.18, "tensor": [[-2.52, 0, 0], [0, -1.55, 0.86], [0, 1.04, -2.48]]}, {"site": "S3", "mean": -1.86, "tensor": [[-2.28, 0.27, -0.09], [0.44, -1.58, -0.38], [-0.16, -0.38, -1.73]]}, {"site": "S4", "mean": -2.14, "tensor": [[-1.86, 0.06, -0.21], [0.17, -2.37, -0.34], [-0.23, -0.26, -2.19]]}, {"site": "S5", "mean": -2.26, "tensor": [[-2.04, 0.03, -0.11], [0.08, -2.69, 0.3], [-0.09, 0.03, -2.05]]}], "infrared_active_frequencies_cm-1": [47, 58, 78, 79, 81, 82, 88, 101, 110, 117, 122, 123, 126, 129, 131, 137, 145, 146, 155, 156, 162, 168, 175, 176, 177, 181, 184, 194, 199, 200, 201, 210, 214, 220, 238, 242, 250, 262, 340, 343, 351, 360, 360, 362, 376, 381, 387, 406, 425, 426, 446, 455, 464, 467, 481, 486, 501], "permittivity_that_each_adds": [0.5, 0.06, 0.7, 0.17, 0.02, 0.47, 0.01, 0.06, 0.37, 0.08, 0.0, 0.15, 0.01, 0.27, 0.99, 0.54, 0.04, 0.06, 0.05, 0.0, 0.03, 0.03, 0.0, 0.08, 0.39, 0.0, 0.0, 0.1, 0.0, 0.72, 0.04, 0.21, 0.04, 0.24, 0.02, 0.0, 0.1, 0.07, 0.07, 0.0, 0.02, 0.01, 0.1, 0.0, 0.18, 0.19, 0.02, 0.01, 0.01, 0.18, 0.01, 0.02, 0.15, 0.17, 0.04, 0.04, 0.0], "other_optical_frequencies_cm-1": [57, 62, 84, 92, 136, 151, 160, 176, 194, 204, 234, 246, 259, 352, 363, 444, 454, 474], "highest_polar_longitudinal_frequency_cm-1": 502}, "ground_state": {"method": "r²SCAN", "program": "dft", "energy_above_hull_meV_per_atom": 0, "magnetic_order": "none"}, "notes_on_the_results": {"notes": ["The k-mesh may be coarse for the vibrations. It wasn't refined further, since a small error in their forces would change the static permittivity by under 4%.", "Of the 7.81 that the ions add to the mean permittivity, 0.99 comes from the vibration at 131 cm⁻¹ (kinetic energy 47% La and 40% S), 0.72 from that at 200 cm⁻¹ (89% S) and 0.70 from that at 78 cm⁻¹ (46% S, 34% La and 19% Ge). The lowest vibration that adds 0.1 or more is at 47 cm⁻¹ (71% La and 19% S), and adds 0.50. The polar vibrations' mean frequency, weighted by what each adds and taken over inverse squares, is 107 cm⁻¹.", "The lowest optical vibration's kinetic energy is 71% La and 19% S, and the highest one's 58% Al and 41% S."]}, "run_times": {"this_property": ["r²SCAN DFPT Γ-point phonons, permittivity and Born charges with their ground state (26 atoms, 45 k-points, further k-points of its own for the field's response): 1.8 min on 16 vCPUs (AMD EPYC)."]}}